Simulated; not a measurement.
{"material": "P2₁/m TaSe₃(001) on I4₁/a SrMoO₄(101)", "family": "metals on semiconductors and insulators", "design": {"substrate": "SrMoO4", "film": "TaSe3", "fit": 1}, "method": "One abrupt interface between two stoichiometric slabs in vacuum, at 0 K, with the film strained to the substrate. Indices are on the axes of each space group's standard setting. Each crystal was relaxed beforehand in r²SCAN+rVV10 in VASP. The learned potential PET-MAD ranked its faces and endings, and with D3 chose the arrangement, and but for magnetic metals and some other magnets set the film's thinning and inner displacements and each slab's far face, which DFT holds as they are. r²SCAN+rVV10 in our DFT code (PAW, 480 eV, dipole correction) relaxed up to 6 Å on each side of the interface, and the same atoms of each slab alone, for up to three pairs of endings. The values are those of the pair with the highest work of separation less the cost of its two cuts, which is the potential's less what the bare slabs gain in DFT. Band edges are those of the unstrained bulk crystals in HSE06, plus any spin–orbit shift from r²SCAN in VASP, lined up by the atoms' potentials in each slab's middle, and followed to the interface along any field there.", "check_against_measurements": {"summary": "The barriers were compared with published measurements on 249 pairs, whatever face was measured and with a pair's two barriers related by its measured gap, and were 0.45 eV off for electrons and 0.53 for holes (root mean square), with the largest misses on wide gaps. Their differences between two substrates under one metal beat predicting none, though for electrons only narrowly without the gaps of over 5 eV, but those between two metals on one substrate didn't: they were 0.44 eV off against 0.38, though 70% of those measured at 0.2 eV or more had the right sign. The works were compared with those of 62 pairs, mostly from liquid drops on ceramics or glass and then raised by 28% (the median by which the solid metals' calculated surface energies exceed their liquids' measured surface tensions), and were 0.76 J/m² too high on average, most of all on nitrides, SiC and diamond, and their differences were worse than predicting none (1.04 against 0.54 J/m²). The dipole is unchecked. Where two metals' barriers were calculated to differ by 0.65 eV or more, the measured difference was typically a third of that, so a ranking of metals is the calculation's, and may not hold in real contacts. The 25 electron barriers that were calculated at 0.6 eV or less, with 1.5 eV or more for holes, were 0.5 eV too low on average. About a fifth of the library was added after this comparison: most of its magnets, ordered alloys and semimetals, every crystal of over 24 atoms, and those with Pr, Nd or a noble gas. Eleven electron barriers with those metals, seven of them Cr's, were then 0.77 eV off, or 0.43 without Cr on BN, which was 2.2 eV too low. Three more were stopped unfinished.", "properties": {"electron barrier": {"bar": "missed, with an error in a change of substrate of 0.63 eV, against a bar of 0.40 and 1.31 for predicting no change", "least_change_taken_as_resolved": "0.65 eV"}, "hole barrier": {"bar": "missed, with an error in a change of substrate of 0.80 eV, against a bar of 0.40 and 1.71 for predicting no change", "least_change_taken_as_resolved": "0.8 eV"}}, "failed": {"a barrier's change between two metals on one substrate": "an error of 0.44 eV, against a bar of 0.40 and 0.38 for predicting no change", "work of separation": "an error in a change of 1.04 J/m², against a bar of 0.45 and 0.54 for predicting no change"}}, "known_limit": "Against measurements of liquid metals on crystals with a gap, this method's works of separation did worse than predicting no change. They are those of ideal, clean faces, and can be many times the measured ones, above all on diamond, SiC and nitrides. Our DFT code often warns that a k-mesh, which is shifted off Γ, lacks the crystal's symmetry. For 107 bulk crystals with that warning, the HSE06 gaps were within 0.1 eV of VASP's. Its effect on the slabs is untested.", "warnings": ["Nothing tests how far the two crystals would react in time, or whether this interface could be grown. Other faces, endings or oxygen contents can give very different values."], "substrate": {"formula": "SrMoO4", "space_group": "I4_1/a", "lattice_lengths_A": [5.392, 5.392, 11.893], "face": "(101)", "cells_in_the_ending": 1, "outer_planes_before_relaxing": "SrO, O at 0.5 Å, O at 0.9 Å, MoO at 1.4 Å", "on_the_relaxed_bare_face": "each element's outermost atom lies at a depth of 0.0 Å for O, 0.3 Å for Sr and 1.2 Å for Mo", "hse06_gap_eV": 5.18, "r2scan_rvv10_gap_without_spin_orbit_coupling_eV": 4.1, "spin_orbit_coupling_included": true, "bare_ionisation_energy_eV": 6.68, "bare_electron_affinity_eV": 1.5}, "film": {"formula": "TaSe3", "space_group": "P2_1/m", "lattice_lengths_A": [9.876, 3.516, 10.539], "face": "(001)", "cells_in_the_ending": 1, "outer_planes_before_relaxing": "Se, Se₂ at 0.6 Å, Ta at 1.1 Å, Ta at 2.5 Å", "on_the_relaxed_bare_face": "each element's outermost atom lies at a depth of 0.0 Å for Se and 1.4 Å for Ta", "note": "The lattice lengths are the unstrained crystal's, and the bare levels the strained film's.", "bare_work_function_eV": 5.64}, "fit": "2 cells of TaSe₃(001) on 2 of SrMoO₄(101), with [010] along [11-1], in 70.4 Å² and 160 atoms; the film is strained by +3.7% and −2.2% in the plane and +0.2% along its normal", "values": {"electron_barrier_eV": 3.73, "hole_barrier_eV": 1.45, "work_of_separation_J_per_m2": 0.33, "shortest_distance_across_A": 3.09, "interface_dipole_eV": 0.41}, "standard_errors": {}, "definitions": {"electron_barrier_eV": "The substrate's conduction edge less the Fermi level.", "hole_barrier_eV": "The Fermi level less the substrate's valence edge.", "work_of_separation_J_per_m2": "The energy to part the interface into two relaxed slabs, with the film still strained.", "shortest_distance_across_A": "The shortest distance between an atom of the substrate and one of the film.", "interface_dipole_eV": "How far joining raises the film's levels against the substrate's, from where a common vacuum level puts them."}, "search": ["the learned potential PET-MAD, with D3's dispersion, relaxed 32 placings, and has a work of separation of 0.42 J/m² for this one", "SrMoO₄ ends, before relaxing and in one cell of its face, in SrO, O at 0.5 Å, O at 0.9 Å, MoO at 1.4 Å", "TaSe₃ ends, before relaxing and in one cell of its face, in Se, Se₂ at 0.6 Å, Ta at 1.1 Å, Ta at 2.5 Å"], "other_endings": [], "bonding": "shortest distance across 3.09 Å (Se–O, the film's atom first); contacts within 1.17 times their covalent radii and 0.7 Å of both atoms' shortest: Se–Sr 5.7 per nm² at 3.17–3.62 Å", "structure": {"cell_A": [[-2.696, 6.529, 0.0], [-8.088, -6.529, 0.0], [0.0, 0.0, 53.76]], "symbols": "Sr O O O Mo O O Mo O O O Sr Sr O O O Mo O O Mo O O O Sr Sr O O O Mo O O Mo O O O Sr Sr O O O Mo O O Mo O O O Sr Sr O O O Mo O O Mo O O O Sr Sr O O O Mo O O Mo O O O Sr Sr O O O Mo O O Mo O O O Sr Sr O O O Mo O O Mo O O O Sr Se Se Se Ta Ta Se Se Se Se Se Se Ta Ta Se Se Se Se Se Se Ta Ta Se Se Se Se Se Se Ta Ta Se Se Se Se Se Se Ta Ta Se Se Se Se Se Se Ta Ta Se Se Se Se Se Se Ta Ta Se Se Se Se Se Se Ta Ta Se Se Se", "substrate_atoms": 96, "positions_from_the_learned_potential_A": [[-2.64, 1.5, 7.41], [-6.44, -0.4, 7.11], [-2.08, 3.85, 7.49], [-7.42, -3.73, 8.02], [-2.69, 5.31, 8.25], [-9.39, -0.14, 8.58], [-1.27, 1.33, 9.4], [-8.08, -3.98, 9.62], [-6.2, -1.6, 9.8], [-8.85, -2.56, 10.36], [-4.06, 1.98, 10.67], [-8.09, -0.19, 10.83], [-2.7, 3.67, 12.05], [-1.27, 1.54, 12.18], [-10.02, -0.45, 12.52], [-7.33, -1.38, 12.94], [-8.09, -5.57, 13.27], [-4.12, 2.17, 13.56], [-9.36, -2.95, 14.21], [-8.09, -1.74, 14.5], [-0.76, 0.6, 14.84], [-8.85, -0.33, 15.26], [-6.82, -2.32, 15.6], [-2.7, 2.08, 15.73], [-2.7, 5.9, 16.96], [-9.36, -2.76, 17.09], [-4.63, 1.77, 17.43], [-1.93, 0.85, 17.85], [-8.09, -3.34, 18.18], [-6.82, -2.13, 18.47], [-9.36, -0.73, 19.12], [-2.7, 0.48, 19.41], [-8.85, -3.71, 19.75], [-3.46, 1.9, 20.17], [-6.82, -0.1, 20.5], [-2.68, 4.3, 20.69], [-8.08, -4.91, 21.88], [-9.37, -0.52, 22.04], [-7.33, -2.53, 22.35], [-1.92, 3.02, 22.8], [-8.07, -1.1, 23.11], [-1.45, 0.1, 23.3], [-4.09, 1.55, 24.11], [-2.72, 2.68, 24.37], [-8.79, -1.37, 24.68], [-3.36, 4.15, 25.07], [-1.6, 1.95, 25.51], [-5.43, -0.01, 25.46], [-8.03, 1.5, 7.41], [-1.05, -0.4, 7.11], [-4.77, -2.68, 7.49], [-4.72, 2.8, 8.02], [-5.39, -1.22, 8.25], [-3.99, -0.14, 8.58], [-6.66, 1.33, 9.4], [-5.38, 2.55, 9.62], [-3.5, 4.92, 9.8], [-3.46, -2.56, 10.36], [-6.76, -4.55, 10.67], [-2.7, -0.19, 10.83], [-5.39, -2.86, 12.05], [-6.66, 1.54, 12.18], [-4.63, -0.45, 12.52], [-1.93, -1.38, 12.94], [-5.39, 0.96, 13.27], [-6.82, -4.36, 13.56], [-3.97, -2.95, 14.21], [-2.7, -1.74, 14.5], [-6.15, 0.6, 14.84], [-3.46, -0.33, 15.26], [-4.12, 4.21, 15.6], [-8.09, 2.08, 15.73], [-5.39, -0.63, 16.96], [-3.97, -2.76, 17.09], [-7.33, -4.76, 17.43], [-7.33, 0.85, 17.85], [-5.39, 3.19, 18.18], [-4.12, 4.4, 18.47], [-3.97, -0.73, 19.12], [-8.09, 0.48, 19.41], [-6.15, 2.82, 19.75], [-6.15, -4.63, 20.17], [-1.41, -0.09, 20.48], [-5.39, -2.24, 20.69], [-5.4, 1.62, 21.89], [-4.01, -0.52, 21.95], [-4.65, 4.0, 22.29], [-4.61, -3.49, 22.86], [-2.73, -1.11, 23.03], [-6.78, 0.09, 23.36], [-6.8, -4.93, 24.12], [-5.42, -3.82, 24.43], [-3.46, -1.41, 24.59], [-6.06, -2.37, 25.19], [-7.06, 1.91, 25.58], [-0.08, -0.04, 25.32], [-6.87, -3.7, 46.65], [-1.66, 1.66, 45.93], [-4.9, 2.25, 45.67], [-8.68, -2.53, 45.24], [-3.41, 0.97, 43.94], [-7.09, -3.8, 43.56], [-5.86, 1.89, 43.4], [-2.38, 3.29, 43.23], [-3.35, 1.01, 41.19], [-7.94, -4.14, 41.08], [-6.71, 1.64, 40.81], [-2.3, 3.33, 40.49], [-5.16, 0.39, 39.1], [-8.89, -4.52, 38.76], [-4.06, 2.71, 38.49], [-7.38, 1.43, 38.01], [-4.89, 0.56, 36.3], [-6.86, -3.99, 35.82], [-2.04, 3.25, 35.55], [-7.12, 1.6, 35.21], [-8.63, -4.6, 33.82], [-5.57, 0.35, 33.51], [-2.99, 2.87, 33.23], [-7.58, -2.29, 33.12], [-8.55, -4.57, 31.09], [-6.41, 0.09, 30.93], [-3.86, 2.51, 30.79], [-7.53, -2.25, 30.36], [-2.27, 1.25, 29.1], [-7.38, -0.27, 28.63], [-9.32, -2.95, 28.38], [-4.18, 2.34, 27.76], [-8.22, -0.43, 46.65], [-3.0, 4.93, 45.93], [-3.55, -1.02, 45.67], [-7.33, -5.79, 45.24], [-4.76, 4.23, 43.94], [-8.44, -0.54, 43.56], [-4.51, -1.38, 43.4], [-1.03, 0.03, 43.23], [-4.7, 4.27, 41.19], [-9.29, -0.88, 41.08], [-5.36, -1.63, 40.81], [-0.95, 0.06, 40.49], [-3.81, -2.87, 39.1], [-10.24, -1.26, 38.76], [-2.72, -0.56, 38.49], [-6.03, -1.83, 38.01], [-3.55, -2.71, 36.3], [-8.21, -0.72, 35.82], [-0.69, -0.01, 35.55], [-5.77, -1.66, 35.21], [-9.98, -1.33, 33.82], [-4.22, -2.91, 33.51], [-1.65, -0.39, 33.23], [-8.93, 0.97, 33.12], [-9.9, -1.31, 31.09], [-5.07, -3.17, 30.89], [-2.51, -0.75, 30.74], [-8.86, 1.02, 30.37], [-3.62, 4.48, 29.1], [-6.01, -3.52, 28.63], [-7.94, -6.21, 28.45], [-2.66, -0.83, 27.59]], "relaxed_positions_A": [[-2.64, 1.5, 7.41], [-6.44, -0.4, 7.11], [-2.08, 3.85, 7.49], [-7.42, -3.73, 8.02], [-2.69, 5.31, 8.25], [-9.39, -0.14, 8.58], [-1.27, 1.33, 9.4], [-8.08, -3.98, 9.62], [-6.2, -1.6, 9.8], [-8.85, -2.56, 10.36], [-4.06, 1.98, 10.67], [-8.09, -0.19, 10.83], [-2.7, 3.67, 12.05], [-1.27, 1.54, 12.18], [-10.02, -0.45, 12.52], [-7.33, -1.38, 12.94], [-8.09, -5.57, 13.27], [-4.12, 2.17, 13.56], [-9.36, -2.95, 14.21], [-8.09, -1.74, 14.5], [-0.76, 0.6, 14.84], [-8.85, -0.33, 15.26], [-6.82, -2.32, 15.6], [-2.7, 2.08, 15.73], [-2.7, 5.9, 16.96], [-9.36, -2.76, 17.09], [-4.63, 1.77, 17.43], [-1.93, 0.85, 17.85], [-8.09, -3.34, 18.18], [-6.82, -2.13, 18.47], [-9.36, -0.73, 19.12], [-2.7, 0.48, 19.41], [-8.85, -3.71, 19.75], [-3.46, 1.9, 20.17], [-6.83, -0.11, 20.51], [-2.69, 4.29, 20.67], [-8.08, -4.9, 21.85], [-9.41, -0.53, 22.06], [-7.31, -2.53, 22.35], [-1.89, 3.03, 22.85], [-8.07, -1.1, 23.09], [-1.46, 0.13, 23.28], [-4.08, 1.56, 24.1], [-2.69, 2.65, 24.4], [-8.74, -1.39, 24.68], [-3.31, 4.12, 25.14], [-1.61, 1.87, 25.56], [-5.44, -0.03, 25.36], [-8.03, 1.5, 7.41], [-1.05, -0.4, 7.11], [-4.77, -2.68, 7.49], [-4.72, 2.8, 8.02], [-5.39, -1.22, 8.25], [-3.99, -0.14, 8.58], [-6.66, 1.33, 9.4], [-5.38, 2.55, 9.62], [-3.5, 4.92, 9.8], [-3.46, -2.56, 10.36], [-6.76, -4.55, 10.67], [-2.7, -0.19, 10.83], [-5.39, -2.86, 12.05], [-6.66, 1.54, 12.18], [-4.63, -0.45, 12.52], [-1.93, -1.38, 12.94], [-5.39, 0.96, 13.27], [-6.82, -4.36, 13.56], [-3.97, -2.95, 14.21], [-2.7, -1.74, 14.5], [-6.15, 0.6, 14.84], [-3.46, -0.33, 15.26], [-4.12, 4.21, 15.6], [-8.09, 2.08, 15.73], [-5.39, -0.63, 16.96], [-3.97, -2.76, 17.09], [-7.33, -4.76, 17.43], [-7.33, 0.85, 17.85], [-5.39, 3.19, 18.18], [-4.12, 4.4, 18.47], [-3.97, -0.73, 19.12], [-8.09, 0.48, 19.41], [-6.15, 2.82, 19.75], [-6.15, -4.63, 20.17], [-1.42, -0.1, 20.5], [-5.39, -2.24, 20.66], [-5.39, 1.62, 21.86], [-4.02, -0.53, 21.98], [-4.63, 4.0, 22.32], [-4.58, -3.48, 22.9], [-2.72, -1.11, 23.04], [-6.79, 0.11, 23.33], [-6.78, -4.92, 24.11], [-5.39, -3.84, 24.45], [-3.42, -1.4, 24.62], [-6.02, -2.39, 25.23], [-7.05, 1.87, 25.62], [-0.04, -0.06, 25.23], [-6.9, -3.69, 46.59], [-1.68, 1.67, 45.87], [-4.93, 2.25, 45.61], [-8.71, -2.52, 45.17], [-3.44, 0.97, 43.88], [-7.12, -3.8, 43.5], [-5.89, 1.89, 43.34], [-2.41, 3.3, 43.17], [-3.38, 1.01, 41.13], [-7.97, -4.14, 41.02], [-6.74, 1.64, 40.75], [-2.33, 3.33, 40.43], [-5.19, 0.4, 39.04], [-8.92, -4.52, 38.7], [-4.09, 2.71, 38.43], [-7.41, 1.44, 37.95], [-4.92, 0.56, 36.24], [-6.89, -3.98, 35.76], [-2.06, 3.25, 35.49], [-7.14, 1.6, 35.15], [-8.66, -4.59, 33.76], [-5.59, 0.35, 33.45], [-3.02, 2.88, 33.17], [-7.61, -2.29, 33.06], [-8.56, -4.55, 31.02], [-6.44, 0.09, 30.9], [-3.84, 2.52, 30.72], [-7.51, -2.24, 30.28], [-2.28, 1.26, 29.01], [-7.45, -0.29, 28.54], [-9.32, -2.94, 28.3], [-4.2, 2.36, 27.71], [-8.24, -0.43, 46.59], [-3.03, 4.93, 45.87], [-3.58, -1.01, 45.61], [-7.36, -5.79, 45.17], [-4.79, 4.23, 43.88], [-8.47, -0.53, 43.5], [-4.54, -1.37, 43.34], [-1.06, 0.03, 43.17], [-4.72, 4.28, 41.13], [-9.32, -0.87, 41.02], [-5.39, -1.62, 40.75], [-0.98, 0.07, 40.43], [-3.84, -2.87, 39.04], [-10.26, -1.25, 38.7], [-2.74, -0.55, 38.43], [-6.06, -1.83, 37.95], [-3.57, -2.7, 36.24], [-8.23, -0.72, 35.76], [-0.72, -0.01, 35.49], [-5.8, -1.66, 35.15], [-10.01, -1.33, 33.76], [-4.24, -2.91, 33.45], [-1.67, -0.39, 33.17], [-8.95, 0.98, 33.06], [-9.9, -1.3, 31.03], [-5.09, -3.16, 30.88], [-2.5, -0.73, 30.68], [-8.85, 1.03, 30.3], [-3.62, 4.49, 29.02], [-6.09, -3.55, 28.54], [-7.95, -6.2, 28.38], [-2.69, -0.85, 27.57]], "largest_force_eV_per_A": 0.013}, "run_times": ["structure search with the learned potential PET-MAD and D3 (160 atoms): 258 s on 16 vCPUs (Intel Xeon).", "r²SCAN+rVV10 potentials and edges of a bulk crystal in our DFT code (12 atoms): 10 s on 16 vCPUs (Intel Xeon).", "HSE06 band edges of a bulk crystal in our DFT code (12 atoms): 11 s on 16 vCPUs (AMD EPYC).", "r²SCAN+rVV10 relaxation of a slab in our DFT code, 3 runs (64 to 160 atoms): 72 to 1,195 s each on 16 vCPUs (AMD EPYC).", "r²SCAN+rVV10 single point of a slab in our DFT code (160 atoms): 344 s on 60 vCPUs (Intel Xeon).", "r²SCAN+rVV10 single point of a slab in our DFT code, 2 runs (64 to 96 atoms): 105 to 244 s each on 16 vCPUs (AMD EPYC, Intel Xeon)."]}